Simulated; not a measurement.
{"formula": "Ca2Bi2O7", "space_group": "Imma", "property": "surface energy and band edges", "of": {"face": "(0 1 1)", "terminations": ["half a plane of O, with O at 0.19 Å beneath it as cut", "half a plane of O, with O at 1.41 Å beneath it as cut"]}, "method": {"name": "r²SCAN on a slab", "program": "dft"}, "notes": ["The cut leaves half of one plane on each side, and a face that ends in a whole plane can have very different values.", "The cut breaks 15.0 Ca–O (2.27 to 2.88 Å) and 5.0 Bi–O (2.07 to 2.13 Å) bonds per nm², for the two new faces together.", "The slab's two sides differ, so its energy and stress are their means, and any pair of numbers is in the order of the terminations.", "The slab is bare and stoichiometric. A learned potential (PET-OMat) chose its cut.", "The values leave out spin–orbit coupling."], "caution": "Some of these results are doubtful; see the notes after them.", "values": {"mean_surface_energy_J_per_m2": null, "ionisation_energy_eV": null, "electron_affinity_eV": null}, "structure": {"cell": {"a": 7.655, "b": 10.629, "c": 7.642}, "sites": [["Ca", "4a", 0, 0, 0], ["Ca", "4c", 0.25, 0.25, 0.25], ["Bi", "4b", 0, 0, 0.5], ["Bi", "4d", 0.25, 0.25, 0.75], ["O", "4e", 0, 0.25, 0.8531], ["O", "8h", 0, 0.0971, 0.2641], ["O", "16j", 0.2177, 0.1182, 0.5525]], "relaxed_in": "r²SCAN", "starting_structure": "a guess, made by putting other elements into another crystal's structure, and relaxing or resizing it with learned potentials", "slab": {"atoms": 132, "thickness_A": 18.6, "surface_cell": {"a": 7.58, "b": 13.22, "gamma": 90.6}}}, "ground_state": {"method": "r²SCAN", "program": "dft", "energy_above_hull_meV_per_atom": 0, "magnetic_order": "none"}, "notes_on_the_results": {"notes": ["As cut, the slab has an electric field inside, from a polar cut or from charge that passes between its sides, and it wasn't relaxed. Another termination of this face needn't have one. Such a field tilts a slab's levels, and makes its energy depend on its thickness. So its figures are unreliable, and none is given as a value.", "The remaining notes are on the crystal's structure and ground state.", "At its size, the gap in r²SCAN is typically 20 to 40% too narrow, by our tests, and can be under half the real one."], "on_the_method": {"known_error": "None applies, since it gives no value."}}, "run_times": {"this_property": ["The learned potential PET-OMat, first guess at the structure, which DFT may not use (22 atoms): 13 s on 4 vCPUs (AMD EPYC).", "The learned potential PET-OMat, screening and relaxations of candidate slabs, 4 runs (at most 128 atoms): from 1.7 min (1 face) to 13 min (12 faces) on 16 vCPUs, summing to 27 min.", "r²SCAN single point, 28 runs: from 15 s (44 atoms, 24 k-points) to 19 min (132 atoms, 40 k-points, cell with vacuum) on 16 vCPUs (AMD EPYC), summing to 1.8 h.", "r²SCAN single point, 4 runs: from 19 s (22 atoms, 42 k-points) to 77 s (44 atoms, 9 k-points, cell with vacuum) on 4 vCPUs (AMD EPYC), summing to 2.3 min.", "r²SCAN relaxation in a fixed cell, 6 runs (cell with vacuum): from 48 s (44 atoms, 9 k-points, 6 steps) to 9.1 min (110 atoms, 20 k-points, 9 steps) on 16 vCPUs (AMD EPYC), summing to 21 min.", "r²SCAN single point with band energies, 2 runs (bands at 17 k-points, cell with vacuum): 6.8 min (132 atoms, 12 k-points) and 10 min (110 atoms, 40 k-points) on 16 vCPUs (AMD EPYC).", "r²SCAN single point with band energies, 2 runs (22 atoms, bands at 1 k-point): 16 s (3×3×3 k-mesh) and 20 s (48 k-points) on 4 vCPUs (AMD EPYC).", "HSE06 single point with band energies (22 atoms, 48 k-points, bands at 1 k-point): 38 s on 16 vCPUs (AMD EPYC).", "HSE06 single point (88 atoms, 6 k-points, cell with vacuum): 57 min on 32 vCPUs (AMD EPYC).", "HSE06 single point (66 atoms, 6 k-points, cell with vacuum): 50 min on 16 vCPUs (AMD EPYC).", "Together these used 91 vCPU-hours.", "These runs were for 8 cuts of its faces together."]}}